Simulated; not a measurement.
{"material": "amorphous Ge₂₅As₁₆Si₁₃Se₄₆", "family": "chalcogenide glasses", "design": {"Ge": 25, "As": 16, "Sb": 0, "Si": 13, "Ga": 0, "chalcogens": {"Se": 100}}, "nominal_atomic_percent": {"Ge": 25, "As": 16, "Si": 13, "Se": 46.0}, "method": "One small cell of this glass, which a learned potential quenched from the melt. r²SCAN-D3 in the DFT code relaxed the atoms without spin, in a cell whose volume the potential had set, and HSE06 was run on the result. A gap lies between a cell's highest filled and lowest empty levels at Γ. The gap without tail states leaves about four orbitals per hundred atoms out of each band. The formation energy is from the elements' crystals, with no correction. The quench is many orders of magnitude faster than any real melt's, and the glass has no hydrogen or pores, so a deposited film may be denser or lighter. This composition may crystallise or unmix when it is really melted. In tests r²SCAN-D3 lowered the potential's resting cells by 20 to 75 meV/atom, so the potential's structures are approximate.", "check_against_measurements": "None of these values has been checked against measurements.", "atoms_in_the_cell": {"As": 14, "Ge": 20, "Se": 38, "Si": 11}, "shows_crystalline_order": false, "formation_energy_ev_per_atom": -0.169, "r2scan_gap_ev": 0.919, "r2scan_gap_without_tail_states_ev": 1.643, "hse06_gap_ev": 1.261, "hse06_gap_without_tail_states_ev": 2.092, "relaxation": {"converged": true, "steps": 12, "energy_change_ev": -1.517, "largest_force_left_ev_per_angstrom": 0.032}, "structure_from_the_learned_potential": {"cubic_cell_side_angstrom": 13.306, "positions_angstrom": {"As": [[1.262, 1.686, 1.73], [4.833, 8.09, 9.441], [9.642, 8.426, 8.265], [10.57, 9.125, 11.444], [2.221, 12.958, 0.907], [4.573, 0.298, 3.436], [0.987, 2.985, 12.935], [1.947, 7.151, 3.821], [11.099, 10.188, 9.273], [7.063, 2.511, 0.842], [7.854, 2.287, 11.822], [10.001, 0.851, 9.331], [8.908, 7.549, 10.447], [2.212, 6.664, 6.265]], "Ge": [[1.506, 4.285, 6.25], [1.395, 12.193, 12.057], [11.996, 0.895, 10.849], [3.35, 10.171, 9.076], [10.838, 7.188, 4.111], [0.422, 6.964, 10.398], [5.096, 5.243, 7.948], [2.271, 8.336, 1.079], [4.572, 10.638, 13.144], [7.315, 11.024, 9.184], [9.457, 6.766, 2.113], [0.255, 7.989, 6.988], [11.469, 6.85, 7.609], [1.856, 11.365, 2.87], [3.131, 4.627, 9.53], [1.045, 3.607, 8.577], [6.835, 9.008, 10.513], [3.82, 2.078, 1.723], [13.079, 8.342, 3.807], [0.546, 1.233, 9.284]], "Se": [[5.821, 6.738, 6.081], [5.196, 3.109, 6.775], [6.019, 5.594, 12.521], [12.482, 5.203, 9.228], [5.276, 12.956, 13.159], [6.492, 1.371, 4.408], [2.881, 0.89, 5.047], [0.943, 8.967, 9.103], [9.116, 1.584, 1.742], [11.944, 2.593, 12.523], [12.359, 12.089, 12.003], [3.82, 4.185, 3.329], [3.54, 9.798, 6.554], [7.191, 4.849, 9.116], [0.095, 3.882, 4.353], [7.202, 6.106, 2.633], [6.003, 12.979, 9.528], [13.184, 9.882, 5.627], [0.227, 9.723, 1.764], [9.317, 8.916, 4.816], [9.616, 8.976, 1.156], [11.006, 1.672, 5.486], [0.705, 5.114, 0.88], [3.931, 9.98, 2.142], [11.16, 11.847, 3.04], [2.486, 9.978, 12.042], [9.774, 11.88, 6.488], [7.05, 10.189, 6.948], [7.435, 11.424, 2.75], [6.348, 9.13, 12.844], [8.827, 12.09, 12.056], [10.571, 5.558, 5.846], [2.406, 0.097, 10.302], [2.512, 6.18, 11.246], [9.748, 5.224, 0.281], [4.294, 2.86, 10.656], [12.323, 7.591, 12.205], [13.267, 12.903, 7.6]], "Si": [[6.922, 0.043, 11.593], [9.447, 11.878, 9.813], [3.404, 3.092, 5.4], [9.441, 10.292, 2.994], [8.142, 0.227, 3.322], [1.561, 4.957, 2.991], [7.565, 4.866, 0.756], [10.038, 13.114, 4.581], [11.117, 0.255, 7.303], [6.288, 3.898, 10.98], [5.384, 8.645, 7.212]]}}, "structure_relaxed_by_dft": {"cubic_cell_side_angstrom": 13.306, "positions_angstrom": {"As": [[0.957, 1.447, 1.975], [4.858, 8.277, 9.39], [9.456, 8.573, 8.252], [10.528, 9.376, 11.49], [2.207, 12.849, 1.117], [4.319, 0.273, 3.475], [1.054, 2.74, 13.169], [2.066, 7.045, 3.856], [11.066, 10.233, 9.26], [7.062, 2.43, 0.923], [7.76, 2.335, 11.844], [10.271, 0.916, 9.219], [8.906, 7.677, 10.512], [2.11, 6.542, 6.259]], "Ge": [[1.342, 4.176, 6.305], [1.415, 12.185, 12.235], [12.287, 0.889, 10.664], [3.252, 10.256, 8.839], [10.926, 7.153, 4.07], [0.251, 7.122, 10.414], [5.102, 5.358, 7.954], [2.351, 8.441, 0.88], [4.712, 10.734, 13.213], [7.357, 11.221, 8.991], [9.525, 6.65, 2.142], [0.204, 7.959, 6.953], [11.309, 7.086, 7.624], [2.04, 11.208, 3.033], [2.998, 4.698, 9.342], [0.763, 3.597, 8.693], [6.867, 9.21, 10.406], [3.501, 1.947, 1.687], [13.215, 8.205, 3.696], [0.92, 1.047, 9.132]], "Se": [[5.877, 6.813, 6.171], [5.189, 3.216, 6.811], [6.031, 5.525, 12.791], [11.948, 5.636, 9.421], [5.294, 13.051, 13.08], [6.4, 1.271, 4.302], [2.932, 0.833, 5.337], [0.843, 9.012, 9.016], [9.063, 1.312, 1.661], [12.044, 2.628, 12.284], [12.402, 12.087, 11.888], [3.744, 4.009, 3.392], [3.426, 9.758, 6.399], [7.12, 4.968, 9.238], [0.053, 3.758, 4.316], [7.388, 5.89, 2.832], [6.028, 13.18, 9.379], [13.172, 9.772, 5.479], [0.313, 9.697, 1.794], [9.373, 8.832, 4.771], [9.647, 8.837, 1.146], [11.079, 1.528, 5.424], [0.874, 4.971, 0.925], [4.09, 9.917, 2.124], [11.107, 11.799, 2.946], [2.65, 10.006, 12.064], [10.027, 11.726, 6.498], [6.849, 10.538, 6.774], [7.388, 11.246, 2.877], [6.417, 9.224, 12.771], [8.766, 12.138, 11.898], [10.641, 5.618, 5.868], [2.57, 0.138, 10.609], [2.252, 6.128, 11.159], [9.848, 5.173, 0.33], [4.167, 3.079, 10.682], [12.458, 8.058, 12.259], [0.186, 12.688, 7.502]], "Si": [[6.901, 0.135, 11.457], [9.495, 12.007, 9.698], [3.332, 3.082, 5.535], [9.433, 10.213, 2.945], [8.078, 0.09, 3.34], [1.569, 4.847, 3.081], [7.66, 4.722, 0.884], [10.005, 13.009, 4.611], [11.361, 0.125, 7.249], [6.204, 3.983, 11.086], [5.346, 8.814, 7.174]]}}, "run_times": ["a learned potential's quench at 0.5 K/ps in LAMMPS, 4 melts to a run, 4 runs (400 atoms): 5,300 to 5,446 s each on 4 vCPUs (AMD EPYC).", "a learned potential's quench of 6 small cells in LAMMPS (78 atoms): 207 s on 4 vCPUs (AMD EPYC).", "r²SCAN-D3 relaxation, 6 runs (76 to 83 atoms): 64 to 1,057 s each on 16 vCPUs (AMD EPYC, Intel Xeon).", "r²SCAN-D3 single point, 6 runs (76 to 83 atoms): 10 to 14 s each on 16 vCPUs (AMD EPYC).", "HSE06 single point, 6 runs (76 to 83 atoms): 29 to 66 s each on 16 vCPUs (AMD EPYC, Intel Xeon)."]}